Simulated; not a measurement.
{"material": "P6₃/mmc Tm(0001) on Imm2 SrSi₆N₈(010)", "family": "metals on semiconductors and insulators", "design": {"substrate": "SrSi6N8", "film": "Tm", "fit": 1}, "method": "One abrupt interface between two stoichiometric slabs in vacuum, at 0 K, with the film strained to the substrate. Each crystal was relaxed beforehand in r²SCAN+rVV10 in VASP. The learned potential PET-MAD ranked its faces and endings, and with D3 chose the arrangement, and but for a ferromagnet set the film's thinning and inner displacements and each slab's far face, which DFT holds as they are. r²SCAN+rVV10 in our DFT code (PAW, 480 eV, dipole correction) relaxed up to 6 Å on each side of the interface, and the same atoms of each slab alone, for up to three pairs of endings. The values are those of the pair with the highest work of separation less what its two cuts cost in the potential. Band edges are those of the unstrained bulk crystals in HSE06, plus any spin–orbit shift from r²SCAN in VASP, lined up by the atoms' potentials in each slab's middle, and followed to the interface along any field there.", "check_against_measurements": {"summary": "The barriers were compared with published measurements on 249 pairs, whatever face was measured and with a pair's two barriers related by its measured gap, and were 0.45 eV off for electrons and 0.53 for holes (root mean square), with the largest misses on wide gaps. Their differences between two substrates under one metal beat predicting none, though for electrons only narrowly without the gaps of over 5 eV, but those between two metals on one substrate didn't: they were 0.44 eV off against 0.38, though 70% of those measured at 0.2 eV or more had the right sign. The works were compared with those of 62 pairs, mostly from liquid drops on ceramics or glass and then raised by 28% (the median by which the solid metals' calculated surface energies exceed their liquids' measured surface tensions), and were 0.76 J/m² too high on average, most of all on nitrides, SiC and diamond, and their differences were worse than predicting none (1.04 against 0.54 J/m²). The dipole is unchecked. Where two metals' barriers were calculated to differ by 0.65 eV or more, the measured difference was typically a third of that, so a ranking of metals is the calculation's, and may not hold in real contacts. The 25 electron barriers that were calculated at 0.6 eV or less, with 1.5 eV or more for holes, were 0.5 eV too low on average. About a fifth of the library was added after this comparison: most of its magnets, ordered alloys and semimetals, every crystal of over 24 atoms, and those with Pr, Nd or a noble gas. Eleven electron barriers with those metals, seven of them Cr's, were then 0.77 eV off, or 0.43 without Cr on BN, which was 2.2 eV too low. Three more were stopped unfinished.", "properties": {"electron barrier": {"bar": "missed, with an error in a change of substrate of 0.63 eV, against a bar of 0.40 and 1.31 for predicting no change", "least_change_taken_as_resolved": "0.65 eV"}, "hole barrier": {"bar": "missed, with an error in a change of substrate of 0.80 eV, against a bar of 0.40 and 1.71 for predicting no change", "least_change_taken_as_resolved": "0.8 eV"}}, "failed": {"a barrier's change between two metals on one substrate": "an error of 0.44 eV, against a bar of 0.40 and 0.38 for predicting no change", "work of separation": "an error in a change of 1.04 J/m², against a bar of 0.45 and 0.54 for predicting no change"}}, "known_limit": "Against measurements of liquid metals on crystals with a gap, this method's works of separation did worse than predicting no change. They are those of ideal, clean faces, and can be many times the measured ones, above all on diamond, SiC and nitrides. Where our DFT code holds a lanthanide's 4f shell in the core, it uses pslibrary's PAW files with an added f projector. That projector was set by agreement with VASP, so a repeat in VASP isn't wholly independent. Our DFT code often warns that a k-mesh, which is shifted off Γ, lacks the crystal's symmetry. For 107 bulk crystals with that warning, the HSE06 gaps were within 0.1 eV of VASP's. Its effect on the slabs is untested.", "warnings": ["The 4f electrons of Tm are held in the core, as for a trivalent atom.", "Nothing tests whether the two crystals would react, or whether this interface could be grown. Other faces, endings or oxygen contents can give very different values."], "substrate": {"formula": "SrSi6N8", "space_group": "Imm2", "lattice_lengths_A": [7.863, 9.268, 4.807], "face": "(010)", "cells_in_the_ending": 1, "outer_planes_before_relaxing": "N₃, Si₂ at 0.3 Å, Si at 0.7 Å, SrN₂ at 1.8 Å", "hse06_gap_eV": 4.44, "spin_orbit_coupling_included": true, "bare_ionisation_energy_eV": 6.8, "bare_electron_affinity_eV": 2.36}, "film": {"formula": "Tm", "space_group": "P6_3/mmc", "lattice_lengths_A": [3.548, 3.548, 5.491], "face": "(0001)", "cells_in_the_ending": 1, "outer_planes_before_relaxing": "Tm, Tm at 2.7 Å", "bare_work_function_eV": 3.44}, "fit": "7 cells of Tm(0001) on 2 of SrSi₆N₈(010), with [5-4-10] along [101], in 75.6 Å² and 155 atoms; the film is strained by +2.4% and −3.3% in the plane and +0.4% along its normal", "values": {"electron_barrier_eV": 2.01, "hole_barrier_eV": 2.44, "work_of_separation_J_per_m2": 3.3, "shortest_distance_across_A": 2.16, "interface_dipole_eV": -0.92}, "standard_errors": {}, "definitions": {"electron_barrier_eV": "The substrate's conduction edge less the Fermi level.", "hole_barrier_eV": "The Fermi level less the substrate's valence edge.", "work_of_separation_J_per_m2": "The energy to part the interface into two relaxed slabs, with the film still strained.", "shortest_distance_across_A": "The shortest distance between an atom of the substrate and one of the film.", "interface_dipole_eV": "How far joining raises the film's levels against the substrate's, from where a common vacuum level puts them."}, "search": ["the learned potential PET-MAD, with D3's dispersion, relaxed 32 placings, and has a work of separation of 2.96 J/m² for this one", "SrSi₆N₈ ends, before relaxing and in one cell of its face, in N₃, Si₂ at 0.3 Å, Si at 0.7 Å, SrN₂ at 1.8 Å", "Tm ends, before relaxing and in one cell of its face, in Tm, Tm at 2.7 Å", "the potential has no spin, and was given Y in place of Tm"], "other_endings": [], "bonding": "shortest distance across 2.16 Å (Tm–N, the film's atom first); contacts within 1.17 times their covalent radii and 0.7 Å of both atoms' shortest: Tm–N 13.2 per nm² at 2.16–2.73 Å, Tm–Si 10.6 per nm² at 2.78–3.38 Å", "structure": {"cell_A": [[4.807, 7.863, 0.0], [-4.807, 7.863, 0.0], [0.0, 0.0, 44.8]], "symbols": "N N N Si Si Si Sr N N Si Si Si N N N N N N Si Si Si Sr N N Si Si Si N N N N N N Si Si Si Sr N N Si Si Si N N N N N N Si Si Si Sr N N Si Si Si N N N N N N Si Si Si Sr N N Si Si Si N N N N N N Si Si Si Sr N N Si Si Si N N N N N N Si Si Si Sr N N Si Si Si N N N N N N Si Si Si Sr N N Si Si Si N N N Tm Tm Tm Tm Tm Tm Tm Tm Tm Tm Tm Tm Tm Tm Tm Tm Tm Tm Tm Tm Tm Tm Tm Tm Tm Tm Tm Tm Tm Tm Tm Tm Tm Tm Tm", "substrate_atoms": 120, "positions_from_the_learned_potential_A": [[-1.86, 9.38, 6.93], [2.94, 6.35, 6.93], [-4.24, 7.87, 7.01], [-0.32, 9.28, 7.43], [-0.32, 14.31, 7.43], [-2.54, 7.86, 7.4], [-2.38, 11.8, 8.57], [0.28, 5.53, 8.66], [0.28, 2.34, 8.66], [-2.5, 7.86, 9.81], [-0.06, 14.12, 10.17], [-0.06, 9.47, 10.17], [-4.17, 7.86, 10.34], [3.05, 6.43, 10.48], [-1.76, 9.29, 10.49], [0.65, 5.36, 11.47], [0.65, 2.5, 11.47], [-1.75, 11.79, 11.59], [2.36, 5.53, 11.81], [-2.45, 10.2, 11.81], [-0.09, 11.79, 12.11], [-0.0, 7.86, 13.29], [-2.14, 9.5, 13.29], [2.67, 6.23, 13.29], [-0.09, 11.79, 14.47], [-2.46, 10.19, 14.78], [2.35, 5.53, 14.78], [-1.75, 11.79, 14.99], [0.65, 2.5, 15.12], [0.65, 5.36, 15.12], [-1.76, 9.29, 16.1], [3.05, 6.43, 16.1], [-4.16, 7.86, 16.22], [-0.05, 9.46, 16.44], [-0.05, 14.13, 16.44], [-2.49, 7.86, 16.75], [2.4, 3.93, 17.92], [0.27, 5.57, 17.92], [0.27, 2.29, 17.92], [-2.49, 7.86, 19.1], [-0.06, 14.12, 19.41], [-0.06, 9.47, 19.4], [-4.16, 7.86, 19.63], [3.06, 6.45, 19.81], [-1.76, 9.3, 19.73], [0.64, 5.37, 20.73], [0.66, 2.48, 20.72], [-1.75, 11.8, 20.87], [2.34, 5.52, 21.09], [-2.44, 10.2, 21.05], [-0.1, 11.81, 21.42], [0.0, 7.86, 22.35], [-1.99, 9.5, 22.5], [2.62, 6.16, 22.62], [-0.02, 11.84, 23.82], [-2.43, 10.0, 24.02], [2.29, 5.51, 24.13], [-1.68, 11.74, 24.48], [0.65, 2.27, 24.26], [0.67, 5.04, 24.52], [2.94, 9.38, 6.93], [-1.87, 6.35, 6.93], [0.57, 7.87, 7.01], [-0.32, 1.42, 7.43], [-0.32, 6.45, 7.43], [2.27, 7.86, 7.4], [-2.38, 3.94, 8.57], [0.28, 13.4, 8.66], [0.28, 10.2, 8.66], [2.31, 7.86, 9.81], [-0.06, 6.26, 10.17], [-0.06, 1.61, 10.17], [0.64, 7.86, 10.34], [-1.76, 6.43, 10.48], [3.05, 9.29, 10.49], [0.65, 13.22, 11.47], [0.65, 10.37, 11.47], [-1.75, 3.93, 11.59], [-2.45, 5.53, 11.81], [2.36, 10.2, 11.81], [-0.09, 3.93, 12.11], [4.81, 7.86, 13.29], [2.67, 9.5, 13.29], [-2.14, 6.23, 13.29], [-0.09, 3.93, 14.47], [2.35, 10.19, 14.78], [-2.46, 5.53, 14.78], [-1.75, 3.93, 14.99], [0.65, 10.36, 15.12], [0.65, 13.23, 15.12], [3.05, 9.29, 16.1], [-1.76, 6.43, 16.1], [0.65, 7.86, 16.22], [-0.05, 1.6, 16.44], [-0.05, 6.26, 16.44], [2.31, 7.86, 16.75], [2.4, 11.79, 17.92], [0.27, 13.43, 17.92], [0.27, 10.16, 17.92], [2.31, 7.86, 19.1], [-0.06, 6.27, 19.4], [-0.05, 1.59, 19.39], [0.65, 7.87, 19.64], [-1.75, 6.44, 19.77], [3.05, 9.3, 19.75], [0.63, 13.24, 20.75], [0.63, 10.38, 20.73], [-1.76, 3.93, 20.87], [-2.46, 5.53, 21.07], [2.33, 10.19, 21.06], [-0.09, 3.92, 21.34], [4.71, 7.86, 22.38], [2.6, 9.39, 22.51], [-2.15, 6.27, 22.55], [-0.06, 3.74, 23.65], [2.34, 10.06, 24.03], [-2.37, 5.54, 24.04], [-1.74, 3.85, 24.14], [0.71, 10.41, 24.5], [0.77, 13.23, 24.65], [-2.4, 4.09, 37.87], [0.4, 11.63, 35.08], [-2.39, 4.11, 32.17], [0.34, 11.58, 29.26], [2.17, 11.82, 26.36], [-0.34, 9.7, 37.87], [-2.35, 9.39, 35.08], [-0.33, 9.73, 32.17], [-2.39, 9.35, 29.21], [-0.47, 9.73, 26.28], [3.1, 8.58, 37.87], [1.09, 8.26, 35.08], [3.1, 8.6, 32.17], [1.05, 8.25, 29.26], [3.03, 8.45, 26.48], [0.35, 6.34, 37.87], [-1.66, 6.02, 35.08], [0.35, 6.36, 32.17], [-1.73, 6.0, 29.19], [0.13, 6.31, 26.25], [-1.02, 13.07, 37.87], [1.77, 4.89, 35.08], [-1.02, 13.1, 32.17], [1.76, 4.94, 29.26], [-0.9, 13.16, 26.46], [1.04, 2.97, 37.87], [-0.97, 2.65, 35.08], [1.04, 2.99, 32.17], [-0.98, 2.65, 29.25], [1.1, 3.15, 26.36], [-3.08, 7.46, 37.87], [-0.29, 15.0, 35.08], [-3.08, 7.48, 32.17], [-0.25, 15.02, 29.23], [-3.17, 7.5, 26.08]], "relaxed_positions_A": [[-1.86, 9.38, 6.93], [2.94, 6.35, 6.93], [-4.24, 7.87, 7.01], [-0.32, 9.28, 7.43], [-0.32, 14.31, 7.43], [-2.54, 7.86, 7.4], [-2.38, 11.8, 8.57], [0.28, 5.53, 8.66], [0.28, 2.34, 8.66], [-2.5, 7.86, 9.81], [-0.06, 14.12, 10.17], [-0.06, 9.47, 10.17], [-4.17, 7.86, 10.34], [3.05, 6.43, 10.48], [-1.76, 9.29, 10.49], [0.65, 5.36, 11.47], [0.65, 2.5, 11.47], [-1.75, 11.79, 11.59], [2.36, 5.53, 11.81], [-2.45, 10.2, 11.81], [-0.09, 11.79, 12.11], [-0.0, 7.86, 13.29], [-2.14, 9.5, 13.29], [2.67, 6.23, 13.29], [-0.09, 11.79, 14.47], [-2.46, 10.19, 14.78], [2.35, 5.53, 14.78], [-1.75, 11.79, 14.99], [0.65, 2.5, 15.12], [0.65, 5.36, 15.12], [-1.76, 9.29, 16.1], [3.05, 6.43, 16.1], [-4.16, 7.86, 16.22], [-0.05, 9.46, 16.44], [-0.05, 14.13, 16.44], [-2.49, 7.86, 16.75], [2.4, 3.93, 17.92], [0.27, 5.57, 17.92], [0.27, 2.29, 17.92], [-2.49, 7.86, 19.1], [-0.05, 14.12, 19.42], [-0.06, 9.47, 19.41], [-4.16, 7.86, 19.62], [3.05, 6.45, 19.8], [-1.76, 9.3, 19.73], [0.64, 5.36, 20.72], [0.66, 2.48, 20.72], [-1.75, 11.8, 20.87], [2.34, 5.52, 21.1], [-2.44, 10.2, 21.06], [-0.1, 11.81, 21.43], [0.0, 7.89, 22.49], [-1.99, 9.51, 22.52], [2.63, 6.16, 22.62], [0.02, 11.83, 23.85], [-2.4, 10.0, 24.07], [2.31, 5.55, 24.16], [-1.64, 11.76, 24.49], [0.68, 2.3, 24.28], [0.69, 5.04, 24.53], [2.94, 9.38, 6.93], [-1.87, 6.35, 6.93], [0.57, 7.87, 7.01], [-0.32, 1.42, 7.43], [-0.32, 6.45, 7.43], [2.27, 7.86, 7.4], [-2.38, 3.94, 8.57], [0.28, 13.4, 8.66], [0.28, 10.2, 8.66], [2.31, 7.86, 9.81], [-0.06, 6.26, 10.17], [-0.06, 1.61, 10.17], [0.64, 7.86, 10.34], [-1.76, 6.43, 10.48], [3.05, 9.29, 10.49], [0.65, 13.22, 11.47], [0.65, 10.37, 11.47], [-1.75, 3.93, 11.59], [-2.45, 5.53, 11.81], [2.36, 10.2, 11.81], [-0.09, 3.93, 12.11], [4.81, 7.86, 13.29], [2.67, 9.5, 13.29], [-2.14, 6.23, 13.29], [-0.09, 3.93, 14.47], [2.35, 10.19, 14.78], [-2.46, 5.53, 14.78], [-1.75, 3.93, 14.99], [0.65, 10.36, 15.12], [0.65, 13.23, 15.12], [3.05, 9.29, 16.1], [-1.76, 6.43, 16.1], [0.65, 7.86, 16.22], [-0.05, 1.6, 16.44], [-0.05, 6.26, 16.44], [2.31, 7.86, 16.75], [2.4, 11.79, 17.92], [0.27, 13.43, 17.92], [0.27, 10.16, 17.92], [2.31, 7.86, 19.1], [-0.06, 6.27, 19.41], [-0.05, 1.59, 19.4], [0.65, 7.87, 19.62], [-1.76, 6.43, 19.76], [3.05, 9.31, 19.73], [0.64, 13.23, 20.75], [0.63, 10.39, 20.73], [-1.76, 3.92, 20.85], [-2.46, 5.53, 21.08], [2.33, 10.19, 21.06], [-0.09, 3.92, 21.36], [4.67, 7.86, 22.47], [2.62, 9.42, 22.51], [-2.13, 6.23, 22.56], [-0.06, 3.75, 23.67], [2.38, 9.98, 24.09], [-2.3, 5.55, 24.09], [-1.72, 3.83, 24.18], [0.73, 10.41, 24.5], [0.82, 13.19, 24.7], [-2.41, 4.01, 37.54], [0.38, 11.56, 34.75], [-2.41, 4.03, 31.84], [0.35, 11.52, 29.13], [2.22, 11.77, 26.34], [-0.35, 9.63, 37.54], [-2.36, 9.31, 34.75], [-0.35, 9.65, 31.84], [-2.38, 9.32, 29.13], [-0.42, 9.68, 26.21], [3.08, 8.51, 37.54], [1.07, 8.19, 34.75], [3.08, 8.53, 31.84], [1.04, 8.17, 29.08], [3.06, 8.35, 26.41], [0.33, 6.26, 37.54], [-1.68, 5.94, 34.75], [0.34, 6.28, 31.84], [-1.71, 5.91, 29.09], [0.17, 6.31, 26.2], [-1.04, 13.0, 37.54], [1.76, 4.82, 34.75], [-1.04, 13.02, 31.84], [1.76, 4.88, 29.14], [-0.85, 13.07, 26.38], [1.02, 2.89, 37.54], [-0.99, 2.57, 34.75], [1.02, 2.91, 31.84], [-1.01, 2.57, 29.13], [1.01, 3.08, 26.35], [-3.1, 7.38, 37.54], [-0.3, 14.93, 34.75], [-3.1, 7.4, 31.84], [-0.22, 14.94, 29.09], [-3.06, 7.41, 26.15]], "largest_force_eV_per_A": 0.032}, "run_times": ["structure search with the learned potential PET-MAD and D3 (155 atoms): 394 s on 16 vCPUs (AMD EPYC).", "r²SCAN+rVV10 potentials and edges of a bulk crystal in our DFT code (15 atoms): 15 s on 16 vCPUs (Intel Xeon).", "HSE06 band edges of a bulk crystal in our DFT code (15 atoms): 12 s on 16 vCPUs (AMD EPYC).", "r²SCAN+rVV10 relaxation of a slab in our DFT code, 3 runs (35 to 155 atoms): 78 to 295 s each on 16 vCPUs (AMD EPYC, Intel Xeon).", "r²SCAN+rVV10 single point of a slab in our DFT code, 3 runs (35 to 155 atoms): 49 to 248 s each on 16 vCPUs (AMD EPYC, Intel Xeon)."]}